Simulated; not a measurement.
{"property": "local vibrational modes of a defect", "host": "silicon", "formula": "Si", "defect": "Mg on a site of Si", "symbol": "Mg_Si", "charge": "0", "space_group_of_the_host": "Fd-3m", "series": ["Local modes of an atom on a site of Si in silicon", "Local modes of Mg_Si in silicon, by charge", "Local modes of Mg_Si(0) across hosts"], "method": "Every value is calculated by DFT, and not measured, in the plane-wave PAW program VASP 6.6.1, and is in the meta-GGA r²SCAN unless it's under another method's name. The cell has 216 sites, on the lattice of r²SCAN in our DFT code, with one mean-value k-point, a cutoff of 500 eV and the PAW files Mg and Si. Each run began with a rough one in PBEsol. The form and spin that it starts from were the lowest at this charge in HSE06, in a search of many sites, shapes and spins in our DFT code, in which this charge is stable for some Fermi levels. That leaves out states whose carrier spreads into the host's bands. Such a search misses a lower form in about 4% of cases. r²SCAN relaxed that start, and moved the light atom (Mg#1) by ±0.02 Å along three axes. The other force constants began as the perfect supercell's in r²SCAN, with guessed springs for new bonds. Those that a local mode needs were then calculated, by further moves along it, until at least 95% of it lay along calculated moves. That analysis is by our own code. To compare methods, r²SCAN, the screened hybrid HSE06 and the GGAs PBEsol and RPBE were each set to relax the defect in a cell of 64 sites with one k-point, and to move one light atom there along its stiffest axis. All keep that one lattice. Each method's own would change its values. There is no dispersion term, spin–orbit coupling, temperature or zero-point expansion of the lattice.", "lab_check": "For modes of heavier atoms, r²SCAN passed a check against 45 measured lines in semiconductors, with none in an oxide. It found no mode for one. Its harmonic values of the rest were 2.0% off on average and 9% at worst, and its changes between defects in one host were 8% off, with the right sign in 269 of the 270 that were over 3%. HSE06 was about 2% off, and PBEsol and RPBE 3 to 4% too low. Over both H and heavier atoms, 45 isotope shifts were 4.6% off. Most of the measured lines were read in abstracts, reviews and tables, and no mode in a gap of the host's bands was among them.", "known_error": "In four defects in silicon, a 2×2×2 k-mesh changed the local modes in this cell by at most 1.3%. But it changed the two of H beside Pt by 6% and 25%, and H beside Ag didn't converge on it, so a defect with a deep level and a soft bond can be much further off. Harder PAW files at 950 eV changed 115 defects' modes by 0.5% on average and 7% at most. Moving every atom changed three defects' by at most 0.2%. A mode near a band's edge can count as local in one cell and not in another, and one can be missed if it's weakly localised, above all in a gap, or if it lies mostly on a displaced neighbour. Under 1,000 cm⁻¹ HSE06's values, which come from its forces, are now and then rough. ", "definitions": "A local mode here lies outside the perfect crystal's phonon bands (over 1% above their top, or in a gap and 2.5% clear of them), and has at least 30% of its kinetic energy on the light atoms and their neighbours. The defect's other atoms may have modes of their own, which are given apart, and only where they were calculated and lie over 2% above the bands. The point group is that of the atoms within about 3 Å of the defect, to 0.05 Å. Modes that it makes degenerate are given as one, at their mean, since the cell's shape and its k-points can split them, and can lower the point group too. Wavenumbers are harmonic unless they're called anharmonic, and are for each element's commonest isotope. Whether a mode shows in infrared absorption or Raman scattering isn't calculated. A light atom's force constants and own wavenumbers are with every other atom held, along its three principal axes, and aren't lines of a spectrum. Its quartiles are those of the wavenumbers among which its kinetic energy along that axis is shared once all atoms move. Inside the host's bands these are rough, since they rest mostly on the perfect crystal's force constants, and are no sharp lines. A small v is a vacancy.", "structure_in_r²SCAN": {"shape": "One Mg lies on a 4-fold site of Si, with 4 Si at 2.49 to 2.59 Å.", "point_group": "C3v, but within 0.15 Å of Td", "atoms_Å": {"Mg#1": "0.000 0.000 0.000", "Si#2": "1.438 1.440 -1.442", "Si#3": "-1.513 1.457 1.510", "Si#4": "1.457 -1.514 1.511", "Si#5": "-1.514 -1.514 -1.456"}, "largest_force_left_eV/Å": 0.006}, "electrons_in_r²SCAN": {"net_spin_μB": 2, "moments_in_the_atoms'_spheres_μB": {"Mg#1": 0.05, "Si#3": 0.12, "Si#4": 0.12, "Si#5": 0.12}, "least_gap_within_one_spin_at_the_k_point_eV": 0.36, "energies_of_other_net_spins_above_it_unrelaxed_with_64_sites_and_one_k_point_eV": {"0 μB, with every electron paired (opposed spins weren't tried, and may lie lower)": 0.25, "4 μB": 1.46}}, "top_of_the_host's_phonon_bands_in_r²SCAN": "519 cm⁻¹, from the force constants of a perfect cell of 216 sites.", "local_modes": "In r²SCAN none was found about Mg#1, whose motion is shared among the host's own modes, or only weakly localised.", "light_atoms_in_r²SCAN": [{"atom": "Mg#1", "neighbours_Å": {"Si#2": 2.494, "Si#3": 2.587, "Si#4": 2.588, "Si#5": 2.589}, "principal_axes": [{"axis": "-0.58 -0.58 0.58", "force_constant_eV/Å²": 8.16, "own_wavenumber_cm⁻¹": 304, "quartiles_cm⁻¹": [130, 300, 410]}, {"axis": "-0.57 0.79 0.22", "force_constant_eV/Å²": 5.09, "own_wavenumber_cm⁻¹": 240, "quartiles_cm⁻¹": [130, 220, 280]}, {"axis": "-0.59 -0.20 -0.78", "force_constant_eV/Å²": 5.03, "own_wavenumber_cm⁻¹": 239, "quartiles_cm⁻¹": [130, 220, 280]}]}], "own_wavenumber_of_Mg#1_along_its_stiffest_axis": {"by_method_with_64_sites_and_one_k_point_cm⁻¹": {"r²SCAN": 302, "HSE06": 302, "PBEsol": 289, "RPBE": 297}, "methods'_range_as_%_of_their_mean": 4.7}, "bonds_by_method_with_64_sites_and_one_k_point_Å": {"mean from Mg#1 to Si#2, Si#3, Si#4 and Si#5": {"r²SCAN": 2.559, "HSE06": 2.567, "PBEsol": 2.556, "RPBE": 2.553}}, "host_crystal": {"primitive_cell_Å": ["0.0000 2.7221 -2.7221", "-2.7221 -2.7221 0.0000", "0.0000 2.7221 2.7221"], "supercell_matrices": {"216 sites": [[-3, -6, -3], [-3, 0, 3], [-3, 0, -3]], "64 sites": [[-2, -4, -2], [-2, 0, 2], [-2, 0, -2]]}}, "run_times": ["r²SCAN relaxation, force constants and local modes, in VASP, in the main cell (216 atoms): 3,379 s on 32 vCPUs (AMD EPYC).", "r²SCAN relaxation and displacements, in VASP, in the small cell (64 atoms): 454 s on 16 vCPUs (AMD EPYC).", "HSE06 relaxation and displacements, in VASP, in the small cell (64 atoms): 362 s on 32 vCPUs (AMD EPYC).", "PBEsol relaxation and displacements, in VASP, in the small cell (64 atoms): 205 s on 16 vCPUs (Intel Xeon).", "RPBE relaxation and displacements, in VASP, in the small cell (64 atoms): 118 s on 16 vCPUs (AMD EPYC).", "r²SCAN single point at another spin, in VASP, in the small cell, 2 runs (64 atoms): 54 to 94 s each on 16 vCPUs (AMD EPYC, Intel Xeon)."]}